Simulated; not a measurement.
{"series": "Adsorption of CF2 on metals with adsorbed O", "what_changes": "the metal, with its usual cover of O", "about": "These values are gathered from the members' own records, and the series may have further members that aren't given here. A pair of members is compared in the methods that have both. The methods disagree on it if two put it in opposite orders, each by more than any stated margin, and it's otherwise too close to tell if one is within that margin. Signs are counted likewise. A percentage is null where the mean size is within the margin. Agreement between methods doesn't show that they're right.", "quantities": [{"quantity": "adsorption energy, in eV", "methods_and_checks": ["Plane-wave PAW DFT, with one adsorbate in a periodic slab's cell. A learned potential proposed the poses, r²SCAN+rVV10 relaxed the best, and the other functionals took its lowest structure, which they relaxed again on metals and left as it was elsewhere, so another form may be lower in them. Each value is for the lowest structure found in which the adsorbate stays whole, counted from the clean slab and the free adsorbate, and is negative for binding. A member that reacted in every start, or in effect in its lowest structure, is missing. Reactions weren't searched for and no barrier was calculated, so a member with no remark on a lower product may be only metastable too. Members can also differ in their cell, as each one's coverage shows, and unlike surfaces in their slab's thickness and in how fully they're ended."], "members": [{"member": "Mo(110), with half a layer of O in threefold hollows (2×1)", "note": "0.9 per nm²; C bonded to the surface's Mo at 2.11 Å; its class is unchecked against measurements", "r²SCAN+rVV10": -2.36, "rev-vdW-DF2": -2.16, "vdW-DF2": -1.66}, {"member": "Ru(0001), with a quarter layer of O in hcp hollows (2×2)", "note": "1.0 per nm²; C bonded to the surface's Ru at 2.04 Å; the search also met a lower product of a reaction, at -3.49 eV in r²SCAN+rVV10; its class is unchecked against measurements", "r²SCAN+rVV10": -2.83, "rev-vdW-DF2": -2.59, "vdW-DF2": -1.94}, {"member": "W(110), with half a layer of O in threefold hollows (2×1)", "note": "0.9 per nm²; C bonded to the surface's W at 2.10 Å; the search also met a lower product of a reaction, at -4.15 eV in r²SCAN+rVV10; its class is unchecked against measurements", "r²SCAN+rVV10": -2.47, "rev-vdW-DF2": -2.26}, {"member": "Ir(111), with a quarter layer of O in fcc hollows (2×2)", "note": "1.0 per nm²; C bonded to the surface's Ir at 1.87 Å; the search also met a lower product of a reaction, at -3.62 eV in r²SCAN+rVV10; its class is unchecked against measurements", "r²SCAN+rVV10": -3.03, "rev-vdW-DF2": -2.72, "vdW-DF2": -2.22}, {"member": "Pt(111), with a quarter layer of O in fcc hollows (2×2)", "note": "0.9 per nm²; C bonded to the surface's O at 1.31 Å, with 2 Pt–O bonds of the slab opened; the search also met a lower product of a reaction, at -3.47 eV in r²SCAN+rVV10; its class is unchecked against measurements", "r²SCAN+rVV10": -3.39, "rev-vdW-DF2": -3.1, "vdW-DF2": -2.48}], "agreement": {"margin": 0.05, "all methods": {"on_each_member's_sign": {"agree": 5, "disagree": 0}, "on_each_pair's_order": {"agree": 10, "disagree": 0}}, "rev-vdW-DF2 against r²SCAN+rVV10": {"on_each_member's_sign": {"agree": 5, "disagree": 0}, "on_each_pair's_order": {"agree": 10, "disagree": 0}, "mean_difference": 0.25, "mean_absolute_difference_as_percent_of_the_mean_size": 8.9, "mean_absolute_difference_in_changes_between_members_as_percent_of_their_mean_size": 11.5}, "vdW-DF2 against r²SCAN+rVV10": {"on_each_member's_sign": {"agree": 4, "disagree": 0}, "on_each_pair's_order": {"agree": 6, "disagree": 0}, "mean_difference": 0.827, "mean_absolute_difference_as_percent_of_the_mean_size": 28.5, "mean_absolute_difference_in_changes_between_members_as_percent_of_their_mean_size": 21.6}}}]}